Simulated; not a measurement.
{"formula": "YNi10Si2", "space_group": "P4/nmm", "property": "magnetocrystalline anisotropy and orbital moments", "method": {"name": "r²SCAN with spin–orbit coupling, in the projected form, by second variation, summed by tetrahedra, without the spins' canting", "program": "dft", "known_error": "On 20 ferromagnetic metals in our tests, given their measured structures and orders, it had the measured easy direction for 16 and the anisotropy constant within a factor of two for 10, but another order can reverse its sign. r²SCAN has no unique form for spins that can tilt. On 60 random magnets with small cells, in the DFT code but with smearing, older PAW data and coarser k-meshes, the spin–orbit part in its multicollinear form, which we trust less, differed from the projected form's by a median of 21%, and had the other sign for 6."}, "notes": ["The anisotropy is for 0 K, and includes the dipolar energy. We haven't tested the orbital moments against measurements."], "caution": "The crystal's structure or ground state is in some doubt; see the notes after the results.", "structure": {"origin_choice": 2, "cell": {"a": 8.111, "c": 4.626}, "sites": [["Y", "2c", 0.25, 0.25, 0.2191], ["Ni", "4d", 0, 0, 0], ["Ni", "8i", 0.25, 0.024, 0.7273], ["Ni", "8i", 0.25, 0.6043, 0.2369], ["Si", "4e", 0, 0, 0.5]], "relaxed_in": "r²SCAN", "starting_structure": "a guess, made by putting other elements into another crystal's structure, and relaxing or resizing it with learned potentials"}, "values": {"anisotropy_constant_MJ_per_m3": -0.2, "anisotropy_energy_meV_per_magnetic_atom": -0.047, "easy_plane_at_right_angles_to": "c", "direction_is_clear_of_the_k_point_error": true, "orbital_moments_μB": {"spins along c": {"Ni2": 0.006, "Ni3": 0.025}, "spins along a": {"Ni2": 0.012, "Ni3": 0.029}}}, "ground_state": {"method": "r²SCAN", "program": "dft", "energy_above_hull_meV_per_atom": 17, "magnetic_order": "antiferromagnetic", "kind_of_order_is_decided_in_this_method": false}, "notes_on_the_results": {"notes": ["In the calculated order, spins are parallel out to 2.95 Å, and opposed in all of the Ni3–Ni3 pairs at 4.06 Å and in none at 4.63 Å. That leaves out the Ni atoms with smaller moments. An element's sites are numbered as they come in the structure. The real crystal's pattern can be another.", "Spin–orbit coupling is added to the collinear state by second variation. In r²SCAN the spin moments within atomic spheres are Ni2 ±0.16, Ni3 ±0.35 μB.", "The spins lie in the plane at right angles to c. Along c they cost 0.047 meV per magnetic atom more, so K = −0.197 MJ/m³, to within about 0.059 from the k-points and how they are summed.", "In meV per magnetic atom, the energy along a less that along c is made of −0.063 from spin–orbit coupling in second variation with smearing, +0.015 from removing the smearing and +0.001 from the dipolar fields between the atoms (without a sample's shape). Half the change in each element's spin–orbit energy is Y +0.001, Ni −0.063, Si +0.000. That splits what two elements cause together equally between them, and would add up to the first part if second order were exact.", "Orbital moments are means over a site's atoms, projected on orthogonalised (Löwdin) atomic orbitals, in second variation, and positive where parallel to the atom's spin.", "The dipolar part is summed over the spin density of the run without spin–orbit coupling. It leaves out each atom's field on itself, taking an atom to be all the points that lie nearest to it.", "In its projected form, r²SCAN sees the spin density only along the direction that is being tested, so a tilt of the spins away from that direction has no exchange field. Symmetry lets the spins cant when they lie along some of these directions. The projected form leaves out the energy of that canting, which can exceed the whole anisotropy, and reverse its sign.", "The finest k-mesh has 1,024 points. The directions' energies are summed on it by tetrahedra, which have no smearing but converge more slowly with the k-mesh. The density, the spin and orbital moments and the elements' shares have a Gaussian smearing of 0.1 eV. The PAW data and the cutoff, of 528 eV, are the defaults of the DFT code.", "The remaining notes are on the crystal's structure and ground state.", "The magnetic order is undecided, since the lowest states are too close to rank with confidence. DFT often gives a metal weak moments that the real one lacks, so this one's may not be real."]}, "run_times": {"this_property": ["r²SCAN single point (26 atoms, 128 k-points, spin-polarised): 38 s on 8 vCPUs (Intel Xeon).", "NumPy and SciPy, dipolar sum over the spin density: 10 s on 8 vCPUs (Intel Xeon).", "r²SCAN single point with force-theorem magnetic anisotropy, continued from the converged state (26 atoms, 128 k-points, 1,024-point k-mesh for the non-self-consistent bands, spin-polarised): 8.6 min on 8 vCPUs (Intel Xeon).", "Together these used 75 vCPU-minutes."]}}